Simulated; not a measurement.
{"property": "local vibrational modes of a defect", "host": "silicon", "formula": "Si", "defect": "Bi on a site of Si paired with S on a site of Si", "symbol": "Bi_Si–S_Si", "charge": "0", "space_group_of_the_host": "Fd-3m", "series": ["Local modes of S on a site of Si paired with another defect, in silicon", "Local modes of Bi_Si–S_Si in silicon, by charge", "Local modes of Bi_Si–S_Si(0) across hosts"], "method": "Every value is calculated by DFT, and not measured, in the plane-wave PAW program VASP 6.6.1, and is in the meta-GGA r²SCAN unless it's under another method's name. The cell has 216 sites, on the lattice of r²SCAN in our DFT code, with one mean-value k-point, a cutoff of 500 eV and the PAW files Bi_d_GW, S_GW and Si. Each run began with a rough one in PBEsol. The form and spin that it starts from were the lowest at this charge in HSE06, in a search of many sites, shapes and spins in our DFT code, on an earlier build, in which this charge is stable for some Fermi levels. That leaves out states whose carrier spreads into the host's bands. Such a search misses a lower form in about 4% of cases. r²SCAN relaxed that start, and moved the light atom (S#1) by ±0.02 Å along three axes. The other force constants began as the perfect supercell's in r²SCAN, with guessed springs for new bonds. Those that a local mode needs were then calculated, by further moves along it, until at least 95% of it lay along calculated moves. That analysis is by our own code. To compare methods, r²SCAN, the screened hybrid HSE06 and the GGAs PBEsol and RPBE were each set to relax the defect in a cell of 64 sites with one k-point, and to move one light atom there along its stiffest axis. All keep that one lattice. Each method's own would change its values. There is no dispersion term, spin–orbit coupling, temperature or zero-point expansion of the lattice.", "lab_check": "For modes of heavier atoms, r²SCAN passed a check against 45 measured lines in semiconductors, with none in an oxide. It found no mode for one. Its harmonic values of the rest were 2.0% off on average and 9% at worst, and its changes between defects in one host were 8% off, with the right sign in 269 of the 270 that were over 3%. HSE06 was about 2% off, and PBEsol and RPBE 3 to 4% too low. Over both H and heavier atoms, 45 isotope shifts were 4.6% off. Most of the measured lines were read in abstracts, reviews and tables, and no mode in a gap of the host's bands was among them.", "known_error": "In four defects in silicon, a 2×2×2 k-mesh changed the local modes in this cell by at most 1.3%. But it changed the two of H beside Pt by 6% and 25%, and H beside Ag didn't converge on it, so a defect with a deep level and a soft bond can be much further off. Harder PAW files at 950 eV changed 115 defects' modes by 0.5% on average and 7% at most. Moving every atom changed three defects' by at most 0.2%. A mode near a band's edge can count as local in one cell and not in another, and one can be missed if it's weakly localised, above all in a gap, or if it lies mostly on a displaced neighbour. Under 1,000 cm⁻¹ HSE06's values, which come from its forces, are now and then rough. ", "definitions": "A local mode here lies outside the perfect crystal's phonon bands (over 1% above their top, or in a gap and 2.5% clear of them), and has at least 30% of its kinetic energy on the light atoms and their neighbours. The defect's other atoms may have modes of their own, which are given apart, and only where they were calculated and lie over 2% above the bands. The point group is that of the atoms within about 3 Å of the defect, to 0.05 Å. Modes that it makes degenerate are given as one, at their mean, since the cell's shape and its k-points can split them, and can lower the point group too. Wavenumbers are harmonic unless they're called anharmonic, and are for each element's commonest isotope. Whether a mode shows in infrared absorption or Raman scattering isn't calculated. A light atom's force constants and own wavenumbers are with every other atom held, along its three principal axes, and aren't lines of a spectrum. Its quartiles are those of the wavenumbers among which its kinetic energy along that axis is shared once all atoms move. Inside the host's bands these are rough, since they rest mostly on the perfect crystal's force constants, and are no sharp lines. A small v is a vacancy.", "notes": ["In the search this charge was stable over less than 0.15 eV of Fermi levels in HSE06, so it may not occur in equilibrium.", "In r²SCAN an empty level lies only 0.21 eV above a filled one of the same spin, which can soften its modes too much."], "structure_in_r²SCAN": {"shape": "One Bi lies on a 4-fold site of Si, with 3 Si at 2.63 Å and 1 S at 3.10 Å. One S lies 0.98 Å from a 4-fold site of Si, with 3 Si at 2.30 to 2.33 Å. Those two atoms are 3.10 Å apart.", "point_group": "Cs, but within 0.15 Å of C3v", "atoms_Å": {"S#1": "0.000 0.000 0.000", "Si#2": "0.900 1.912 -0.900", "Si#3": "0.935 -0.887 1.946", "Si#4": "-1.946 -0.886 -0.936", "Bi#5": "-1.784 1.800 1.785"}, "largest_force_left_eV/Å": 0.006}, "electrons_in_r²SCAN": {"net_spin_μB": 1, "moments_in_the_atoms'_spheres_μB": {"Si#3": 0.05, "Si#4": 0.05}, "least_gap_within_one_spin_at_the_k_point_eV": 0.21, "energies_of_other_net_spins_above_it_unrelaxed_with_64_sites_and_one_k_point_eV": {"3 μB": 1.23}}, "top_of_the_host's_phonon_bands_in_r²SCAN": "519 cm⁻¹, from the force constants of a perfect cell of 216 sites.", "local_modes": "In r²SCAN none was found about S#1, whose motion is shared among the host's own modes, or only weakly localised.", "light_atoms_in_r²SCAN": [{"atom": "S#1", "neighbours_Å": {"Si#2": 2.297, "Si#4": 2.334, "Si#3": 2.334}, "principal_axes": [{"axis": "-0.39 -0.84 0.38", "force_constant_eV/Å²": 9.21, "own_wavenumber_cm⁻¹": 280, "quartiles_cm⁻¹": [190, 290, 330]}, {"axis": "0.70 0.00 0.71", "force_constant_eV/Å²": 6.04, "own_wavenumber_cm⁻¹": 227, "quartiles_cm⁻¹": [150, 230, 260]}, {"axis": "0.59 -0.54 -0.59", "force_constant_eV/Å²": 4.14, "own_wavenumber_cm⁻¹": 188, "quartiles_cm⁻¹": [180, 190, 200]}]}], "own_wavenumber_of_S#1_along_its_stiffest_axis": {"by_method_with_64_sites_and_one_k_point_cm⁻¹": {"r²SCAN": 285, "HSE06": 297, "PBEsol": 276, "RPBE": 277}, "methods'_range_as_%_of_their_mean": 7.2}, "bonds_by_method_with_64_sites_and_one_k_point_Å": {"mean from S#1 to Si#2, Si#4 and Si#3": {"r²SCAN": 2.314, "HSE06": 2.31, "PBEsol": 2.318, "RPBE": 2.326}}, "host_crystal": {"primitive_cell_Å": ["0.0000 2.7221 -2.7221", "-2.7221 -2.7221 0.0000", "0.0000 2.7221 2.7221"], "supercell_matrices": {"216 sites": [[-3, -6, -3], [-3, 0, 3], [-3, 0, -3]], "64 sites": [[-2, -4, -2], [-2, 0, 2], [-2, 0, -2]]}}, "run_times": ["r²SCAN relaxation, force constants and local modes, in VASP, in the main cell (216 atoms): 3,652 s on 32 vCPUs (AMD EPYC).", "r²SCAN relaxation and displacements, in VASP, in the small cell (64 atoms): 528 s on 16 vCPUs (AMD EPYC).", "HSE06 relaxation and displacements, in VASP, in the small cell (64 atoms): 873 s on 32 vCPUs (AMD EPYC).", "PBEsol relaxation and displacements, in VASP, in the small cell (64 atoms): 237 s on 16 vCPUs (AMD EPYC).", "RPBE relaxation and displacements, in VASP, in the small cell (64 atoms): 146 s on 16 vCPUs (AMD EPYC).", "r²SCAN single point at another spin, in VASP, in the small cell (64 atoms): 72 s on 16 vCPUs (Intel Xeon)."]}